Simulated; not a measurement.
{"material": "amorphous Si₇₃Ta₁₄Al₁₃ oxynitride with 27% N", "family": "silicate, aluminate and oxynitride glasses", "design": {"Al": 13, "Mg": 0, "Sr": 0, "La": 0, "Y": 0, "Sc": 0, "Ta": 14, "Ti": 0, "nitrogen": 27}, "nominal_atomic_percent": {"Si": 26.39, "Ta": 5.06, "Al": 4.7, "O": 46.61, "N": 17.24}, "method": "One small cell of this glass, which a learned potential quenched from the melt. r²SCAN in the DFT code relaxed the atoms without spin, in a cell whose volume the potential had set, and HSE06 was run on the result. A gap lies between a cell's highest filled and lowest empty levels at Γ, so tail and defect states count. The formation energy is from the elements' crystals and O₂ and N₂ molecules, with no correction. The quench is many orders of magnitude faster than any real melt's, and the glass has no hydrogen or pores, so a deposited film may be denser or lighter. This composition may crystallise, unmix or lose nitrogen when it is really melted.", "check_against_measurements": "None of these values has been checked against measurements.", "atoms_in_the_cell": {"Al": 4, "N": 14, "O": 39, "Si": 22, "Ta": 4}, "shows_crystalline_order": false, "formation_energy_ev_per_atom": -2.364, "r2scan_gap_ev": 2.812, "hse06_gap_ev": 3.78, "relaxation": {"converged": true, "steps": 10, "energy_change_ev": -0.292, "largest_force_left_ev_per_angstrom": 0.035}, "structure_from_the_learned_potential": {"cubic_cell_side_angstrom": 10.405, "positions_angstrom": {"Al": [[2.956, 0.011, 5.836], [1.115, 8.394, 7.47], [7.291, 1.304, 8.608], [4.388, 7.449, 8.741]], "N": [[9.728, 8.672, 1.469], [8.103, 7.122, 3.842], [2.972, 0.199, 8.985], [1.977, 10.132, 2.254], [5.446, 1.563, 8.773], [0.287, 9.134, 8.971], [0.849, 2.331, 2.488], [3.441, 1.77, 0.724], [9.855, 5.002, 3.064], [0.106, 6.153, 9.292], [4.227, 5.725, 8.129], [7.347, 0.511, 2.338], [3.388, 9.085, 4.604], [5.976, 2.493, 1.686]], "O": [[7.65, 10.125, 8.006], [1.522, 9.94, 6.79], [1.689, 5.21, 7.189], [7.754, 7.867, 6.573], [0.939, 7.622, 3.335], [5.636, 7.469, 5.129], [0.452, 2.091, 7.796], [7.359, 4.554, 4.61], [3.514, 3.161, 7.96], [8.21, 2.323, 7.533], [7.29, 9.4, 4.395], [6.375, 2.172, 4.339], [4.41, 8.825, 2.24], [0.824, 1.096, 0.119], [2.003, 1.133, 4.82], [1.22, 6.159, 1.303], [9.87, 2.439, 5.4], [3.775, 4.099, 2.109], [3.248, 6.571, 5.61], [0.047, 4.013, 0.538], [2.024, 5.112, 3.66], [6.786, 8.305, 1.419], [4.162, 1.085, 6.391], [7.982, 1.569, 10.194], [4.469, 0.772, 3.234], [8.613, 2.869, 2.031], [5.649, 8.362, 8.052], [2.337, 4.616, 9.821], [4.556, 7.519, 0.033], [5.252, 10.091, 0.168], [0.086, 7.148, 6.818], [4.092, 6.564, 3.275], [2.694, 7.659, 7.894], [10.054, 10.023, 3.615], [4.654, 4.287, 4.492], [9.678, 4.467, 7.145], [4.818, 4.003, 10.17], [5.759, 3.243, 6.572], [8.033, 7.858, 9.198]], "Si": [[1.867, 1.294, 1.346], [6.027, 3.593, 5.026], [5.959, 1.37, 3.01], [7.539, 1.885, 1.262], [8.403, 5.498, 3.826], [3.525, 9.844, 3.089], [0.916, 6.03, 2.915], [4.728, 2.211, 7.372], [9.613, 2.824, 7.026], [4.304, 0.793, 9.804], [4.104, 7.533, 4.62], [10.067, 3.532, 2.018], [0.982, 5.208, 10.403], [7.175, 7.92, 5.075], [2.971, 6.171, 7.117], [4.504, 3.093, 1.078], [0.603, 9.059, 2.59], [0.186, 5.727, 7.589], [3.75, 4.38, 9.013], [7.219, 8.604, 7.943], [3.653, 5.006, 3.418], [5.256, 8.649, 0.901]], "Ta": [[0.382, 1.375, 4.141], [9.72, 7.905, 9.98], [8.013, 9.083, 2.615], [1.202, 0.537, 8.713]]}}, "structure_relaxed_by_dft": {"cubic_cell_side_angstrom": 10.405, "positions_angstrom": {"Al": [[2.971, 10.391, 5.883], [1.164, 8.346, 7.461], [7.31, 1.369, 8.619], [4.503, 7.381, 8.701]], "N": [[9.649, 8.701, 1.468], [8.107, 7.094, 3.945], [2.933, 0.274, 8.984], [1.845, 10.25, 2.404], [5.46, 1.552, 8.775], [0.391, 9.036, 9.034], [0.841, 2.362, 2.511], [3.415, 1.805, 0.735], [9.856, 5.038, 3.071], [0.094, 6.074, 9.223], [4.296, 5.67, 8.074], [7.354, 0.559, 2.311], [3.431, 9.066, 4.619], [5.941, 2.495, 1.684]], "O": [[7.745, 10.174, 8.121], [1.499, 9.909, 6.784], [1.752, 5.15, 7.206], [7.836, 8.001, 6.597], [0.914, 7.668, 3.325], [5.646, 7.485, 5.285], [0.466, 2.069, 7.78], [7.366, 4.479, 4.593], [3.498, 3.126, 7.993], [8.219, 2.348, 7.476], [7.193, 9.38, 4.36], [6.297, 2.117, 4.348], [4.0, 8.749, 2.048], [0.8, 1.066, 0.144], [2.08, 1.153, 4.849], [1.081, 6.273, 1.223], [9.891, 2.318, 5.353], [3.78, 4.185, 2.055], [3.253, 6.521, 5.573], [0.1, 3.994, 0.577], [2.059, 5.219, 3.549], [6.591, 8.343, 1.579], [4.197, 1.051, 6.407], [7.995, 1.723, 10.19], [4.485, 0.654, 3.148], [8.586, 2.934, 2.071], [5.724, 8.398, 8.085], [2.39, 4.658, 9.858], [4.619, 7.414, 10.396], [5.174, 10.063, 0.178], [0.162, 7.1, 6.769], [4.246, 6.587, 3.304], [2.777, 7.634, 7.841], [9.974, 9.998, 3.681], [4.647, 4.264, 4.451], [9.725, 4.438, 6.998], [4.853, 3.994, 10.148], [5.728, 3.244, 6.57], [8.124, 7.877, 9.229]], "Si": [[1.835, 1.344, 1.362], [6.0, 3.554, 5.018], [5.923, 1.359, 2.985], [7.53, 1.966, 1.256], [8.411, 5.49, 3.892], [3.44, 9.809, 3.094], [0.893, 6.1, 2.864], [4.716, 2.203, 7.388], [9.645, 2.785, 6.975], [4.303, 0.815, 9.811], [4.156, 7.518, 4.662], [10.06, 3.555, 2.058], [0.989, 5.197, 10.37], [7.188, 7.932, 5.128], [3.022, 6.129, 7.096], [4.493, 3.131, 1.064], [0.497, 9.093, 2.607], [0.236, 5.672, 7.518], [3.777, 4.371, 9.002], [7.292, 8.671, 7.99], [3.703, 5.064, 3.385], [5.102, 8.616, 0.896]], "Ta": [[0.465, 1.305, 4.127], [9.799, 7.834, 10.009], [7.933, 9.146, 2.607], [1.164, 0.514, 8.738]]}}, "run_times": ["a learned potential's quench at 7 K/ps in LAMMPS, 4 melts to a run, 4 runs (399 to 401 atoms): 4,406 to 8,257 s each on 4 vCPUs (AMD EPYC).", "a learned potential's quench of 6 small cells in LAMMPS (80 atoms): 295 s on 4 vCPUs (AMD EPYC).", "r²SCAN relaxation, 6 runs (78 to 83 atoms): 32 to 97 s each on 16 vCPUs (AMD EPYC, Intel Xeon).", "r²SCAN single point, 6 runs (78 to 83 atoms): 8 to 13 s each on 16 vCPUs (AMD EPYC).", "HSE06 single point, 6 runs (78 to 83 atoms): 14 to 29 s each on 16 vCPUs (AMD EPYC)."]}